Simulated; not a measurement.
{"material": "P4₂/mnm MgF₂(100) on Fm-3m CrN(100)", "family": "junctions of semiconductors and insulators", "design": {"substrate": "CrN", "film": "MgF2", "fit": 1}, "method": "One abrupt interface between two stoichiometric slabs in vacuum, at 0 K, with the film strained to the substrate. Indices are on the axes of each space group's standard setting. Each crystal was relaxed beforehand in r²SCAN+rVV10 in VASP. The learned potential PET-MAD ranked its faces and endings, and with D3 chose the arrangement, and but for magnetic metals and some other magnets set the film's thinning and inner displacements and each slab's far face, which DFT holds as they are. r²SCAN+rVV10 in our DFT code (PAW, 480 eV, dipole correction) relaxed up to 6 Å on each side of the interface, and the same atoms of each slab alone, for up to three pairs of endings. The values are those of the pair with the highest work of separation less the cost of its two cuts, which is the potential's less what the bare slabs gain in DFT. Band edges are those of the unstrained bulk crystals in HSE06, plus any spin–orbit shift from r²SCAN in VASP, lined up by the atoms' potentials in each slab's middle, and followed to the interface along any field there.", "check_against_measurements": {"summary": "The valence offsets were compared with published measurements on 103 pairs, whatever face was measured, and the conduction offsets on 40, many of them derived from measured gaps. They were 0.91 and 0.93 eV off (root mean square). Half of the valence offsets were within 0.38 eV, but 19 missed by over 1 eV, and the worst by 3.9 eV. Sorted afterwards, those with a face that is said to be made neutral by a partly filled plane, or with a warning of a field, did no better than predicting no change, and those with a gap of over 6 eV were about 1.2 eV off. The work and the dipole are unchecked. About a fifth of the library was added after this comparison: most of its magnets, ordered alloys and semimetals, every crystal of over 24 atoms, and those with Pr, Nd or a noble gas.", "properties": {"valence offset": {"bar": "missed, with a mean error in a change of 0.92 eV, against a bar of 0.35 and 1.76 for predicting no change", "least_change_taken_as_resolved": "0.95 eV"}, "conduction offset": {"bar": "missed, with a mean error in a change of 0.70 eV, against a bar of 0.35 and 1.42 for predicting no change", "least_change_taken_as_resolved": "0.95 eV"}}}, "known_limit": "Our DFT code often warns that a k-mesh, which is shifted off Γ, lacks the crystal's symmetry. For 107 bulk crystals with that warning, the HSE06 gaps were within 0.1 eV of VASP's. Its effect on the slabs is untested.", "warnings": ["Real CrN has another antiferromagnetic order than this one.", "HSE06 can miss a magnet's gap by over 1 eV. It makes those of iron(III)'s and chromium(III)'s oxides too wide, and those of manganese(II)'s compounds too narrow.", "Nothing tests how far the two crystals would react in time, or whether this interface could be grown. Other faces, endings or oxygen contents can give very different values."], "caution": "Some of these results are doubtful; see the notes after them.", "substrate": {"formula": "CrN", "space_group": "Fm-3m", "lattice_lengths_A": [4.15, 4.15, 4.15], "face": "(100)", "cells_in_the_ending": 1, "outer_planes_before_relaxing": "Cr₂N₂, Cr₂N₂ at 2.1 Å", "on_the_relaxed_bare_face": "each element's outermost atom lies at a depth of 0.0 Å for N and 0.1 Å for Cr", "space_group_note": "The group is that without the spins. The cell was relaxed in a magnetic order of lower symmetry.", "hse06_gap_eV": 1.62, "r2scan_rvv10_gap_without_spin_orbit_coupling_eV": 0.29, "spin_orbit_coupling_included": false, "bare_ionisation_energy_eV": 4.92, "bare_electron_affinity_eV": 3.3}, "film": {"formula": "MgF2", "space_group": "P4_2/mnm", "lattice_lengths_A": [4.586, 4.586, 3.027], "face": "(100)", "cells_in_the_ending": 1, "outer_planes_before_relaxing": "F, Mg at 0.9 Å, F at 1.8 Å, F at 2.3 Å", "on_the_relaxed_bare_face": "each element's outermost atom lies at a depth of 0.0 Å for F and 1.0 Å for Mg", "note": "The lattice lengths are the unstrained crystal's, and the bare levels the strained film's.", "hse06_gap_eV": 9.63, "r2scan_rvv10_gap_without_spin_orbit_coupling_eV": 8.14, "spin_orbit_coupling_included": false, "bare_ionisation_energy_eV": 11.79, "bare_electron_affinity_eV": 2.16}, "fit": "4 cells of MgF₂(100) on 3 of CrN(100), with [001] along [01-1], in 51.6 Å² and 228 atoms; the film is strained by −2.4% and −4.8% in the plane and +3.8% along its normal", "values": {"valence_offset_eV": -7.2, "conduction_offset_eV": 0.81, "work_of_separation_J_per_m2": 1.01, "shortest_distance_across_A": 2.03, "interface_dipole_eV": -0.34, "alignment": "straddling (type I), with the lower conduction edge in CrN and the higher valence edge in CrN"}, "standard_errors": {}, "definitions": {"valence_offset_eV": "The film's valence edge less the substrate's.", "conduction_offset_eV": "The film's conduction edge less the substrate's.", "work_of_separation_J_per_m2": "The energy to part the interface into two relaxed slabs, with the film still strained.", "shortest_distance_across_A": "The shortest distance between an atom of the substrate and one of the film.", "interface_dipole_eV": "How far joining raises the film's levels against the substrate's, from where a common vacuum level puts them."}, "search": ["the learned potential PET-MAD, with D3's dispersion, relaxed 32 placings, and has a work of separation of 1.20 J/m² for this one", "CrN ends, before relaxing and in one cell of its face, in Cr₂N₂, Cr₂N₂ at 2.1 Å", "MgF₂ ends, before relaxing and in one cell of its face, in F, Mg at 0.9 Å, F at 1.8 Å, F at 2.3 Å", "the potential has no spin, and was given Al in place of Cr", "in the search, magnetic CrN kept its bulk's structure throughout"], "other_endings": [], "bonding": "shortest distance across 2.03 Å (F–Cr, the film's atom first); contacts within 1.17 times their covalent radii and 0.7 Å of both atoms' shortest: F–Cr 7.7 per nm² at 2.03–2.13 Å, Mg–N 3.9 per nm² at 2.12 Å", "magnetism": ["bulk CrN is antiferromagnetic, with 2.8 µB on Cr, which came lowest from 3 collinear starts in VASP's r²SCAN before it was relaxed, by 23 meV for each magnetic atom; longer and non-collinear orders weren't tried, and the real crystal's may differ", "in our DFT code's spheres, which differ from VASP's, its magnetic atoms nearest the interface have 2.3 µB on Cr, against 2.3 µB on Cr at the bare face; inside the slab they have 2.3 to 2.4 µB on Cr", "CrN's cells are counted as magnetic ones, and its slab's moments needn't cancel", "with spins started as in the bulk, the joined cell has 0.0 µB, and its parts 0.0"], "moments_of_the_structures_atoms_bohr_magnetons": [2.42, -0.0, -2.42, 0.0, 2.35, 0.04, -2.35, -0.04, 2.37, -0.0, -2.37, 0.0, 2.36, -0.0, -2.36, 0.0, 2.36, 0.0, -2.36, -0.0, 2.37, 0.0, -2.37, -0.0, 2.37, -0.0, -2.37, 0.0, 2.37, 0.0, -2.37, -0.0, 2.36, -0.0, -2.36, 0.0, 2.34, -0.02, -2.34, 0.02, 2.3, -0.0, -2.3, 0.0, 2.42, -0.0, -2.42, 0.0, 2.35, 0.04, -2.35, -0.04, 2.37, -0.0, -2.37, 0.0, 2.36, -0.0, -2.36, 0.0, 2.36, 0.0, -2.36, -0.0, 2.36, 0.0, -2.36, -0.0, 2.37, 0.0, -2.37, -0.0, 2.33, 0.0, -2.33, -0.0, 2.35, 0.0, -2.35, -0.0, 2.28, -0.01, -2.28, 0.01, 2.32, 0.0, -2.32, -0.0, 2.42, -0.0, -2.42, 0.0, 2.35, 0.04, -2.35, -0.04, 2.37, -0.0, -2.37, 0.0, 2.36, -0.0, -2.36, 0.0, 2.36, 0.0, -2.36, -0.0, 2.36, 0.0, -2.36, -0.0, 2.37, 0.0, -2.37, -0.0, 2.36, -0.0, -2.36, 0.0, 2.36, -0.0, -2.36, 0.0, 2.34, -0.01, -2.34, 0.01, 2.32, -0.0, -2.32, 0.0, 0.0, 0.0, -0.0, -0.0, 0.0, -0.0, 0.0, -0.0, -0.0, -0.0, -0.0, -0.0, -0.0, 0.0, 0.0, -0.0, 0.0, 0.0, 0.0, -0.0, 0.0, -0.0, 0.0, -0.0, -0.0, -0.0, -0.0, -0.0, -0.0, 0.0, 0.0, -0.0, -0.0, 0.0, 0.0, -0.0, -0.0, 0.0, -0.0, -0.0, -0.0, -0.0, 0.0, -0.0, 0.0, -0.0, 0.0, -0.0, 0.0, 0.0, 0.0, 0.0, 0.0, 0.0, -0.0, 0.0, 0.0, 0.0, 0.0, 0.0, -0.0, -0.0, -0.0, 0.0, -0.0, -0.0, -0.0, 0.0, -0.0, 0.0, -0.0, 0.0, 0.0, 0.0, -0.0, 0.0, 0.0, -0.0, -0.0, 0.0, -0.0, -0.0, -0.0, -0.0, -0.0, -0.0, 0.0, -0.0, -0.0, -0.0, -0.0, 0.0, -0.0, 0.0, -0.0, 0.0], "structure": {"cell_A": [[0.0, 5.765, 0.0], [-8.956, 0.0, 0.0], [0.0, 0.0, 56.0]], "symbols": "Cr N Cr N Cr N Cr N Cr N Cr N Cr N Cr N Cr N Cr N Cr N Cr N Cr N Cr N Cr N Cr N Cr N Cr N Cr N Cr N Cr N Cr N Cr N Cr N Cr N Cr N Cr N Cr N Cr N Cr N Cr N Cr N Cr N Cr N Cr N Cr N Cr N Cr N Cr N Cr N Cr N Cr N Cr N Cr N Cr N Cr N Cr N Cr N Cr N Cr N Cr N Cr N Cr N Cr N Cr N Cr N Cr N Cr N Cr N Cr N Cr N Cr N Cr N Cr N Cr N Cr N F Mg F F Mg F F Mg F F Mg F F Mg F F Mg F F Mg F F Mg F F Mg F F Mg F F Mg F F Mg F F Mg F F Mg F F Mg F F Mg F F Mg F F Mg F F Mg F F Mg F F Mg F F Mg F F Mg F F Mg F F Mg F F Mg F F Mg F F Mg F F Mg F F Mg F F Mg F F Mg F", "substrate_atoms": 132, "positions_from_the_learned_potential_A": [[-2.99, 1.84, 7.42], [-4.48, 3.28, 7.42], [-2.99, 4.72, 7.42], [-4.48, 0.4, 7.42], [-4.48, 3.38, 9.49], [-2.99, 4.83, 9.49], [-4.48, 0.5, 9.49], [-2.99, 1.94, 9.49], [-2.99, 4.93, 11.57], [-4.48, 0.61, 11.57], [-2.99, 2.05, 11.57], [-4.48, 3.49, 11.57], [-4.48, 0.71, 13.64], [-2.99, 2.15, 13.64], [-4.48, 3.59, 13.64], [-2.99, 5.03, 13.64], [-2.99, 2.26, 15.71], [-4.48, 3.7, 15.71], [-2.99, 5.14, 15.71], [-4.48, 0.82, 15.71], [-4.48, 3.8, 17.78], [-2.99, 5.24, 17.78], [-4.48, 0.92, 17.78], [-2.99, 2.36, 17.78], [-2.99, 5.35, 19.86], [-4.48, 1.02, 19.86], [-2.99, 2.47, 19.86], [-4.48, 3.91, 19.86], [-4.48, 1.13, 21.93], [-2.99, 2.57, 21.93], [-4.48, 4.01, 21.93], [-2.99, 5.45, 21.93], [-2.99, 2.67, 24.0], [-4.48, 4.12, 24.0], [-2.99, 5.56, 24.0], [-4.48, 1.23, 24.0], [-4.48, 4.22, 26.07], [-2.99, 5.66, 26.07], [-4.48, 1.34, 26.07], [-2.99, 2.78, 26.07], [-5.97, -0.0, 28.14], [-4.48, 1.44, 28.14], [-5.97, 2.88, 28.14], [-4.48, 4.32, 28.14], [-0.0, 1.84, 7.42], [-1.49, 3.28, 7.42], [-0.0, 4.72, 7.42], [-1.49, 0.4, 7.42], [-1.49, 3.38, 9.49], [-0.0, 4.83, 9.49], [-1.49, 0.5, 9.49], [-0.0, 1.94, 9.49], [-0.0, 4.93, 11.57], [-1.49, 0.61, 11.57], [-0.0, 2.05, 11.57], [-1.49, 3.49, 11.57], [-1.49, 0.71, 13.64], [-0.0, 2.15, 13.64], [-1.49, 3.59, 13.64], [-0.0, 5.03, 13.64], [-0.0, 2.26, 15.71], [-1.49, 3.7, 15.71], [-0.0, 5.14, 15.71], [-1.49, 0.82, 15.71], [-1.49, 3.8, 17.78], [-0.0, 5.24, 17.78], [-1.49, 0.92, 17.78], [-0.0, 2.36, 17.78], [-0.0, 5.35, 19.86], [-1.49, 1.02, 19.86], [-0.0, 2.47, 19.86], [-1.49, 3.91, 19.86], [-1.49, 1.13, 21.93], [-0.0, 2.57, 21.93], [-1.49, 4.01, 21.93], [-0.0, 5.45, 21.93], [-0.0, 2.67, 24.0], [-1.49, 4.12, 24.0], [0.0, 5.56, 24.0], [-1.49, 1.23, 24.0], [-1.49, 4.22, 26.07], [0.0, 5.66, 26.07], [-1.49, 1.34, 26.07], [-0.0, 2.78, 26.07], [-2.99, -0.0, 28.14], [-1.49, 1.44, 28.14], [-2.99, 2.88, 28.14], [-1.49, 4.32, 28.14], [-5.97, 1.84, 7.42], [-7.46, 3.28, 7.42], [-5.97, 4.72, 7.42], [-7.46, 0.4, 7.42], [-7.46, 3.38, 9.49], [-5.97, 4.83, 9.49], [-7.46, 0.5, 9.49], [-5.97, 1.94, 9.49], [-5.97, 4.93, 11.57], [-7.46, 0.61, 11.57], [-5.97, 2.05, 11.57], [-7.46, 3.49, 11.57], [-7.46, 0.71, 13.64], [-5.97, 2.15, 13.64], [-7.46, 3.59, 13.64], [-5.97, 5.03, 13.64], [-5.97, 2.26, 15.71], [-7.46, 3.7, 15.71], [-5.97, 5.14, 15.71], [-7.46, 0.82, 15.71], [-7.46, 3.8, 17.78], [-5.97, 5.24, 17.78], [-7.46, 0.92, 17.78], [-5.97, 2.36, 17.78], [-5.97, 5.35, 19.86], [-7.46, 1.02, 19.86], [-5.97, 2.47, 19.86], [-7.46, 3.91, 19.86], [-7.46, 1.13, 21.93], [-5.97, 2.57, 21.93], [-7.46, 4.01, 21.93], [-5.97, 5.45, 21.93], [-5.97, 2.67, 24.0], [-7.46, 4.12, 24.0], [-5.97, 5.56, 24.0], [-7.46, 1.23, 24.0], [-7.46, 4.22, 26.07], [-5.97, 5.66, 26.07], [-7.46, 1.34, 26.07], [-5.97, 2.78, 26.07], [0.0, 0.0, 28.14], [-7.46, 1.44, 28.14], [-8.96, 2.88, 28.14], [-7.46, 4.32, 28.14], [-6.53, 1.43, 48.58], [-5.86, 2.87, 47.59], [-4.76, 1.43, 46.77], [-7.05, 2.87, 46.04], [-8.06, 1.43, 45.19], [-4.56, 2.87, 44.32], [-6.8, 1.43, 43.68], [-5.82, 2.87, 42.8], [-4.88, 1.43, 41.9], [-7.11, 2.87, 41.32], [-8.06, 1.43, 40.42], [-4.53, 2.87, 39.52], [-6.77, 1.43, 38.94], [-5.82, 2.87, 38.03], [-4.88, 1.43, 37.13], [-7.11, 2.87, 36.55], [-8.06, 1.43, 35.66], [-4.51, 2.87, 34.72], [-6.74, 1.43, 34.21], [-5.83, 2.87, 33.28], [-4.94, 1.43, 32.27], [-7.33, 2.87, 32.0], [-8.02, 1.43, 30.84], [-5.83, 2.87, 30.11], [-2.06, 1.43, 48.58], [-1.38, 2.87, 47.59], [-0.28, 1.43, 46.77], [-2.57, 2.87, 46.04], [-3.58, 1.43, 45.19], [-0.08, 2.87, 44.32], [-2.32, 1.43, 43.68], [-1.34, 2.87, 42.8], [-0.4, 1.43, 41.9], [-2.64, 2.87, 41.32], [-3.58, 1.43, 40.42], [-0.05, 2.87, 39.52], [-2.29, 1.43, 38.94], [-1.34, 2.87, 38.03], [-0.4, 1.43, 37.13], [-2.64, 2.87, 36.55], [-3.58, 1.43, 35.66], [-0.06, 2.87, 34.72], [-2.38, 1.43, 34.04], [-1.32, 2.87, 33.26], [-0.64, 1.43, 32.21], [-3.18, 2.87, 30.42], [-4.44, 1.43, 30.31], [-0.01, 2.87, 30.06], [-6.53, 4.31, 48.58], [-5.86, 5.75, 47.59], [-4.76, 4.31, 46.77], [-7.05, 5.75, 46.04], [-8.06, 4.31, 45.19], [-4.56, 5.75, 44.32], [-6.8, 4.31, 43.68], [-5.82, 5.75, 42.8], [-4.88, 4.31, 41.9], [-7.11, 5.75, 41.32], [-8.06, 4.31, 40.42], [-4.53, 5.75, 39.52], [-6.77, 4.32, 38.94], [-5.82, 5.75, 38.03], [-4.88, 4.31, 37.13], [-7.11, 5.75, 36.55], [-8.06, 4.31, 35.66], [-4.51, 5.75, 34.72], [-6.75, 4.31, 34.21], [-5.83, 5.75, 33.28], [-4.94, 4.31, 32.27], [-7.33, 5.75, 32.0], [-8.03, 4.31, 30.85], [-5.83, 5.75, 30.11], [-2.06, 4.31, 48.58], [-1.38, 5.75, 47.59], [-0.28, 4.31, 46.77], [-2.57, 5.75, 46.04], [-3.58, 4.31, 45.19], [-0.08, 5.75, 44.32], [-2.32, 4.31, 43.68], [-1.34, 5.75, 42.8], [-0.4, 4.31, 41.9], [-2.64, 5.75, 41.32], [-3.58, 4.31, 40.42], [-0.05, 5.75, 39.52], [-2.29, 4.32, 38.94], [-1.34, 5.75, 38.03], [-0.4, 4.31, 37.13], [-2.64, 5.75, 36.55], [-3.58, 4.31, 35.66], [-0.06, 5.75, 34.72], [-2.38, 4.31, 34.04], [-1.32, 5.75, 33.26], [-0.65, 4.31, 32.21], [-3.18, 5.75, 30.41], [-4.44, 4.31, 30.31], [-0.01, 5.75, 30.06]], "relaxed_positions_A": [[-2.99, 1.84, 7.42], [-4.48, 3.28, 7.42], [-2.99, 4.72, 7.42], [-4.48, 0.4, 7.42], [-4.48, 3.38, 9.49], [-2.99, 4.83, 9.49], [-4.48, 0.5, 9.49], [-2.99, 1.94, 9.49], [-2.99, 4.93, 11.57], [-4.48, 0.61, 11.57], [-2.99, 2.05, 11.57], [-4.48, 3.49, 11.57], [-4.48, 0.71, 13.64], [-2.99, 2.15, 13.64], [-4.48, 3.59, 13.64], [-2.99, 5.03, 13.64], [-2.99, 2.26, 15.71], [-4.48, 3.7, 15.71], [-2.99, 5.14, 15.71], [-4.48, 0.82, 15.71], [-4.48, 3.8, 17.78], [-2.99, 5.24, 17.78], [-4.48, 0.92, 17.78], [-2.99, 2.36, 17.78], [-2.99, 5.35, 19.86], [-4.48, 1.02, 19.86], [-2.99, 2.47, 19.86], [-4.48, 3.91, 19.86], [-4.48, 1.13, 21.93], [-2.99, 2.57, 21.93], [-4.48, 4.01, 21.93], [-2.99, 5.45, 21.93], [-2.98, 2.67, 23.99], [-4.48, 4.12, 24.0], [-2.98, 5.56, 23.99], [-4.48, 1.23, 24.0], [-4.47, 4.23, 26.08], [-2.99, 5.65, 26.09], [-4.47, 1.34, 26.08], [-2.99, 2.77, 26.09], [-6.0, 0.03, 28.06], [-4.47, 1.45, 28.17], [-6.0, 2.91, 28.06], [-4.47, 4.33, 28.17], [0.0, 1.84, 7.42], [-1.49, 3.28, 7.42], [0.0, 4.72, 7.42], [-1.49, 0.4, 7.42], [-1.49, 3.38, 9.49], [0.0, 4.83, 9.49], [-1.49, 0.5, 9.49], [0.0, 1.94, 9.49], [0.0, 4.93, 11.57], [-1.49, 0.61, 11.57], [0.0, 2.05, 11.57], [-1.49, 3.49, 11.57], [-1.49, 0.71, 13.64], [0.0, 2.15, 13.64], [-1.49, 3.59, 13.64], [0.0, 5.03, 13.64], [0.0, 2.26, 15.71], [-1.49, 3.7, 15.71], [0.0, 5.14, 15.71], [-1.49, 0.82, 15.71], [-1.49, 3.8, 17.78], [0.0, 5.24, 17.78], [-1.49, 0.92, 17.78], [0.0, 2.36, 17.78], [0.0, 5.35, 19.86], [-1.49, 1.02, 19.86], [0.0, 2.47, 19.86], [-1.49, 3.91, 19.86], [-1.49, 1.13, 21.93], [0.0, 2.57, 21.93], [-1.49, 4.01, 21.93], [0.0, 5.45, 21.93], [0.0, 2.67, 23.99], [-1.5, 4.11, 23.96], [0.0, 5.55, 23.99], [-1.5, 1.23, 23.96], [-1.49, 4.22, 26.04], [0.0, 5.65, 26.06], [-1.49, 1.34, 26.04], [0.0, 2.77, 26.06], [-2.93, 0.02, 28.08], [-1.49, 1.45, 28.04], [-2.93, 2.9, 28.08], [-1.49, 4.34, 28.04], [-5.97, 1.84, 7.42], [-7.46, 3.28, 7.42], [-5.97, 4.72, 7.42], [-7.46, 0.4, 7.42], [-7.46, 3.38, 9.49], [-5.97, 4.83, 9.49], [-7.46, 0.5, 9.49], [-5.97, 1.94, 9.49], [-5.97, 4.93, 11.57], [-7.46, 0.61, 11.57], [-5.97, 2.05, 11.57], [-7.46, 3.49, 11.57], [-7.46, 0.71, 13.64], [-5.97, 2.15, 13.64], [-7.46, 3.59, 13.64], [-5.97, 5.03, 13.64], [-5.97, 2.26, 15.71], [-7.46, 3.7, 15.71], [-5.97, 5.14, 15.71], [-7.46, 0.82, 15.71], [-7.46, 3.8, 17.78], [-5.97, 5.24, 17.78], [-7.46, 0.92, 17.78], [-5.97, 2.36, 17.78], [-5.97, 5.35, 19.86], [-7.46, 1.02, 19.86], [-5.97, 2.47, 19.86], [-7.46, 3.91, 19.86], [-7.46, 1.13, 21.93], [-5.97, 2.57, 21.93], [-7.46, 4.01, 21.93], [-5.97, 5.45, 21.93], [-5.97, 2.68, 23.99], [-7.46, 4.12, 23.99], [-5.97, 5.56, 23.99], [-7.46, 1.23, 23.99], [-7.47, 4.22, 26.07], [-5.97, 5.65, 26.08], [-7.47, 1.34, 26.07], [-5.97, 2.77, 26.08], [-0.02, 0.02, 28.07], [-7.47, 1.45, 28.15], [-8.98, 2.91, 28.07], [-7.47, 4.33, 28.15], [-6.51, 1.44, 48.58], [-5.84, 2.89, 47.59], [-4.74, 1.45, 46.77], [-7.03, 2.89, 46.04], [-8.04, 1.45, 45.19], [-4.54, 2.89, 44.32], [-6.78, 1.45, 43.67], [-5.8, 2.89, 42.8], [-4.86, 1.45, 41.9], [-7.09, 2.88, 41.31], [-8.04, 1.44, 40.42], [-4.51, 2.89, 39.52], [-6.75, 1.45, 38.94], [-5.8, 2.89, 38.03], [-4.86, 1.45, 37.13], [-7.09, 2.88, 36.55], [-8.04, 1.44, 35.65], [-4.49, 2.89, 34.74], [-6.7, 1.44, 34.25], [-5.81, 2.89, 33.27], [-4.9, 1.45, 32.29], [-7.36, 2.89, 32.07], [-7.98, 1.45, 30.83], [-5.86, 2.89, 30.19], [-2.04, 1.44, 48.58], [-1.36, 2.89, 47.59], [-0.26, 1.45, 46.77], [-2.55, 2.89, 46.04], [-3.56, 1.45, 45.19], [-0.06, 2.89, 44.32], [-2.3, 1.45, 43.67], [-1.32, 2.89, 42.8], [-0.38, 1.45, 41.9], [-2.62, 2.88, 41.31], [-3.56, 1.44, 40.42], [-0.03, 2.89, 39.52], [-2.27, 1.45, 38.94], [-1.32, 2.89, 38.03], [-0.38, 1.45, 37.13], [-2.62, 2.88, 36.55], [-3.56, 1.44, 35.65], [-0.06, 2.89, 34.74], [-2.34, 1.44, 34.08], [-1.31, 2.89, 33.25], [-0.63, 1.45, 32.23], [-3.18, 2.89, 30.42], [-4.44, 1.45, 30.28], [-0.01, 2.89, 30.1], [-6.51, 4.33, 48.58], [-5.84, 5.77, 47.59], [-4.74, 4.33, 46.77], [-7.03, 5.77, 46.04], [-8.04, 4.33, 45.19], [-4.54, 5.77, 44.32], [-6.78, 4.33, 43.67], [-5.8, 5.77, 42.8], [-4.86, 4.33, 41.9], [-7.09, 5.77, 41.31], [-8.04, 4.33, 40.42], [-4.51, 5.77, 39.52], [-6.75, 4.33, 38.94], [-5.8, 5.77, 38.03], [-4.86, 4.33, 37.13], [-7.09, 5.77, 36.55], [-8.04, 4.33, 35.65], [-4.49, 5.77, 34.74], [-6.7, 4.33, 34.25], [-5.81, 5.77, 33.27], [-4.9, 4.33, 32.29], [-7.36, 5.77, 32.07], [-7.99, 4.33, 30.84], [-5.86, 5.77, 30.19], [-2.04, 4.33, 48.58], [-1.36, 5.77, 47.59], [-0.26, 4.33, 46.77], [-2.55, 5.77, 46.04], [-3.56, 4.33, 45.19], [-0.06, 5.77, 44.32], [-2.3, 4.33, 43.67], [-1.32, 5.77, 42.8], [-0.38, 4.33, 41.9], [-2.62, 5.77, 41.31], [-3.56, 4.33, 40.42], [-0.03, 5.77, 39.52], [-2.27, 4.33, 38.94], [-1.32, 5.77, 38.03], [-0.38, 4.33, 37.13], [-2.62, 5.77, 36.55], [-3.56, 4.33, 35.65], [-0.06, 5.77, 34.74], [-2.34, 4.33, 34.08], [-1.31, 5.77, 33.25], [-0.63, 4.33, 32.23], [-3.18, 5.77, 30.42], [-4.45, 4.33, 30.28], [-0.01, 5.77, 30.1]], "largest_force_eV_per_A": 0.036}, "notes_on_the_results": {"warnings": ["The joined cell has rearranged, moving an atom of F in MgF₂ by 1.5 Å, and another search could end elsewhere."]}, "run_times": ["structure search with the learned potential PET-MAD and D3 (228 atoms): 541 s on 16 vCPUs (AMD EPYC).", "r²SCAN+rVV10 potentials and edges of a bulk crystal in our DFT code, 2 runs (4 to 6 atoms): 3 to 5 s each on 16 vCPUs (AMD EPYC).", "HSE06 band edges of a bulk crystal in our DFT code, 2 runs (4 to 6 atoms): 5 to 26 s each on 16 vCPUs (Intel Xeon).", "r²SCAN+rVV10 relaxation of a slab in our DFT code, 3 runs (96 to 228 atoms): 74 to 2,884 s each on 16 vCPUs (AMD EPYC, Intel Xeon).", "r²SCAN+rVV10 single point of a slab in our DFT code (228 atoms): 429 s on 60 vCPUs (Intel Xeon).", "r²SCAN+rVV10 single point of a slab in our DFT code, 2 runs (96 to 132 atoms): 73 to 125 s each on 16 vCPUs (AMD EPYC, Intel Xeon)."]}